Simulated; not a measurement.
{"film": "amorphous In–Sn–Zn oxide (In:Sn:Zn = 3:1:2)", "defect": "an oxygen vacancy", "series": "Oxygen vacancies in amorphous In–Sn–Zn oxide (In:Sn:Zn = 3:1:2), from site to site", "method": "Plane-wave PAW DFT in our DFT code, at the one k-point (¼, ¼, ¼) and at the film's own fixed lattice. r²SCAN found the structures, with the middle of a smooth cutoff at 330 eV in the searches and then at 540 eV. HSE06, DD-PBE0 and HISS are single points at those structures, at 510 eV. DD-PBE0 has 1/ε∞ = 0.251 of exact exchange, by the film's calculated ε∞, and HISS is a double range-separated hybrid. An even number of electrons was relaxed without spin, and then tested for a lower magnetic state in r²SCAN, but in the hybrids only at saddles with a narrow gap. \"HSE06, relaxed\" is no single point, but has each structure converged again in HSE06. At each charge DFT relaxed starting structures about the site, and for a full shell that stayed there a learned potential proposed more. The lowest form at the site was taken, which needn't be the lowest in the cell. Where hops were searched, it then settled, step by step, into any lower minimum that it reaches with its electrons kept, either over less than 0.2 eV or, if that minimum is no hop away, by a way no higher than its lowest hop. Values are for the settled form unless they say otherwise. A vacancy lies at that O site of the perfect film which is left over when all O are matched to those by the least movement, so it can move while trapped electrons stay on some of the same metals. An ionised one often settles at another site, and its main level then includes that move. Annealing, which wasn't done, would let an ionised one find lower sites and the glass close up further about it, and so raise its levels. Where no other start held two electrons, some moved metals or an O by 1 to 3 Å to make room for them, and how fast such a form arises is unknown. A hop moves an O or H by over 1.5 Å to another site, or changes what an H is bonded to. It keeps any trapped electrons at every minimum and saddle on its way, and in r²SCAN has a barrier back of at least 0.15 eV. Its barrier is r²SCAN's highest saddle over the start, with no zero-point energy or correction for images. Where it has several, those within 0.1 eV of that one were tested too, and some lower ones, as where its prefactor is large. Its rate adds the waiting time over any of them that lengthens the wait by a quarter or more in some method. An untested one may still be the slowest. A rate is along that one way, and counts no time in any minimum but the start. A hop's end may fall further. A single hop may be undone, so these aren't the activation energies of diffusion. Climbing-image nudged elastic bands (NEBs) ran towards the likeliest neighbouring minima. A saddle was sought at each hump, and any that converged was relaxed down both sides, until saddles, or NEBs with no hump, joined the two ends, or a few rounds had run. The lowest hops found are given, with each sort of end in turn. Rates are from harmonic transition-state theory with quantum modes and no thermal expansion, times Skodje and Truhlar's tunnelling factor for a parabolic barrier. A prefactor is one saddle's rate divided by exp(−barrier/kT), so it includes the zero-point energy, which the barrier leaves out. Every method's rate has r²SCAN's prefactor, in which any other mode within 15 cm⁻¹ of zero counts as 15. The modes are the whole cell's, at the lower cutoff. Structures and charges are r²SCAN's. A metal counts as bonded to O and to H within 2.65 and 2.45 Å for In, 2.6 and 2.35 Å for Sn and 2.5 and 2.25 Å for Zn. A bond to O is broken or made if it passes that by 0.15 Å on both sides. Coordinates are in Å from the O, the vacant site, the H or the middle of two H.", "film's_making": "The film is modelled by 6 cubic and periodic cells of 145 atoms, with no surface and no hydrogen of their own. They're fully oxidised (In at +3, Sn at +4, Zn at +2), so no cation dopes them, and they have no carriers. A learned potential cooled each from a melt, at 30 K/ps from 1,900 to 700 K, at no pressure. Its cations began mixed at random, and cells so small can't show whether they would separate. r²SCAN relaxed the cells to zero pressure, though a cube keeps a shear stress, mostly of 1 to 2 GPa, and aged them: it put a vacancy (neutral, and +2) or a proton at each O, or a hydride beside each metal atom, relaxed, undid that and relaxed again, and kept forms that were over 0.04 eV lower with no O–O or metal–metal bond. A wider search can still find lower ones. A sputtered or ALD film isn't made so, and its structure may differ.", "known_errors": "A random sample of defects was repeated, across some tens of amorphous oxides of In or Sn with various other cations. At the same structures, 55 r²SCAN barriers differed in VASP by 0.04 eV (root mean square; 5% of their mean). Against the RPA at the same structures, 227 barriers differed by 14% of their mean in r²SCAN, 8% in HSE06, 7% in DD-PBE0 and 18% in HISS (root mean squares). On average r²SCAN's were 7% lower, and HISS's 7% higher. The following tests are of the same methods in amorphous In–Ga–Zn oxides, and not in this film. At 34 sites r²SCAN's search was repeated with twice the effort and another seed. Of their 50 lowest barriers, 37 stayed within 0.05 eV. The rest moved by a median of 24%, and three several-fold, mostly as the defect began in another form. At the full cutoff and with opposite finite differences, 12 hops' r²SCAN prefactors moved by 0.08 of a decade (root mean square; 20%), but the harmonic approximation itself wasn't tested. Converged again in cells eight times as large, in r²SCAN at the lower cutoff, 61 barriers moved by 0.10 eV (root mean square; 12% of their mean), and most where the defect rearranges the film widely. Nine more had saddles whose filled level lay over r²SCAN's conduction edge or within 0.3 eV of it, and at least four of those ionised. Even with their electrons kept at the defect, the nine fell by 25% on average (17% in HSE06 at those structures), and two by over 75%. ", "lab_check": "Nothing that this method gives for defects in this film has been checked against measurements. Against six measured amorphous oxides with Sn or Mg, HSE06's gaps were on average 31% too narrow, and HISS's and DD-PBE0's 12 and 15% off (root mean squares). What follows is of the same method in oxides of In, Ga and Zn alone. We found no measured barrier or rate that is known to be this defect's, so these values are unchecked. Models of films' anneals and transistors' drift that were built on like calculations have missed their tests against measurements.", "cell": {"atoms": "In30 Sn10 Zn20 O85", "side_Å": 12.28, "film's_density_g/cm³": 6.55}, "site": "cell 3, site 96 (In2Zn), an O that was chosen at random, apart from its cell's others", "charges": [{"charge": "+2", "start": {"vacant_O_site_in_the_perfect_film,_which_isn't_the_chosen_one": {"its_metals_(and_how_many_O_each_has)": "Sn at 2.05 Å (6 O), In at 2.08 Å (5 O), In at 2.33 Å (6 O)", "Bader_charge_e": -1.26, "electron's_potential_energy_over_the_mean_at_O_eV": 0.6}}, "search": "18 relaxations at neighbouring places, 47 NEBs and 49 saddles", "hops": [{"hop": "the vacancy moves", "saddles_on_the_way": 2, "film's_change": {"furthest_move": "O by 2.08 Å", "move_over_0.5_Å": "3 O", "bonds_broken": "2 In–O and 1 Zn–O", "bonds_made": "5 In–O and 1 Sn–O"}, "saddle": {"its_unstable_mode_moves_most": "O", "moving_O's_metals": "Sn at 2.05 Å (6 O), In at 2.16 Å (6 O), Zn at 2.26 Å (5 O)", "atoms_within_3.5_Å_of_the_moving_O_xyz": "O 0.00 0.00 0.00; Sn -1.93 -0.67 -0.21; In 1.18 -1.81 -0.09; Zn -0.22 2.04 -0.95; O -0.91 -2.34 0.55; O -2.07 1.29 -0.89; O 2.76 -0.47 0.44; In -0.84 0.30 2.71; O 1.38 2.71 -0.05; Zn 2.80 1.31 -0.29; O -2.64 -0.13 1.68; O 1.07 1.06 2.89; O -2.04 -1.10 -2.35", "imaginary_wavenumber_cm⁻¹": 96}, "end": {"metals_about_the_emptied_site": "In2Zn"}, "end_over_the_start_eV": {"r²SCAN": 0.36, "HSE06": 0.49, "DD-PBE0": 0.5, "HISS": 0.64, "HSE06, relaxed": 0.49}, "barrier_eV": {"r²SCAN": 0.6, "HSE06": 0.73, "DD-PBE0": 0.74, "HISS": 0.91, "HSE06, relaxed": 0.74}, "barrier's_range_across_methods": {"eV": 0.31, "percent_of_their_mean": 42}, "zero-point_change_eV": -0.04, "rates": {"100 °C": {"prefactor_THz": 29.0, "log10_of_the_rate_per_second": {"r²SCAN": 5.4, "HSE06": 3.6, "DD-PBE0": 3.5, "HISS": 1.2, "HSE06, relaxed": 3.5}, "range_in_decades": 4.2}, "250 °C": {"prefactor_THz": 26.0, "log10_of_the_rate_per_second": {"r²SCAN": 7.7, "HSE06": 6.4, "DD-PBE0": 6.3, "HISS": 4.7, "HSE06, relaxed": 6.3}, "range_in_decades": 3.0}, "400 °C": {"prefactor_THz": 25.0, "log10_of_the_rate_per_second": {"r²SCAN": 8.9, "HSE06": 7.9, "DD-PBE0": 7.9, "HISS": 6.6, "HSE06, relaxed": 7.9}, "range_in_decades": 2.3}}}, {"hop": "the vacancy moves", "saddles_on_the_way": 2, "film's_change": {"furthest_move": "O by 2.25 Å", "move_over_0.5_Å": "7 O and 1 Zn", "bonds_broken": "2 In–O, 1 Sn–O and 3 Zn–O", "bonds_made": "4 In–O and 3 Zn–O"}, "saddle": {"its_unstable_mode_moves_most": "O", "moving_O's_metals": "Sn at 1.98 Å (6 O), In at 2.04 Å (5 O)", "atoms_within_3.5_Å_of_the_moving_O_xyz": "O 0.00 0.00 0.00; Sn -1.72 0.59 0.79; In 1.41 -1.46 0.17; Zn 0.74 2.14 1.09; O -1.27 2.09 -0.63; O -0.09 -2.55 -1.04; O -0.66 1.54 2.25; O 0.45 -2.33 1.86; O -2.21 -1.12 1.90; O 1.88 2.50 -0.32; O 3.15 -0.27 0.42; O 0.26 0.03 -3.28; In -1.38 -2.88 0.78", "imaginary_wavenumber_cm⁻¹": 120}, "end": {"metals_about_the_emptied_site": "In2SnZn"}, "end_over_the_start_eV": {"r²SCAN": -0.08, "HSE06": -0.09, "DD-PBE0": -0.09, "HISS": -0.14, "HSE06, relaxed": -0.08}, "barrier_eV": {"r²SCAN": 0.74, "HSE06": 0.7, "DD-PBE0": 0.7, "HISS": 0.63, "HSE06, relaxed": 0.72}, "barrier's_range_across_methods": {"eV": 0.12, "percent_of_their_mean": 17}, "zero-point_change_eV": 0.03, "rates": {"100 °C": {"prefactor_THz": 0.35, "log10_of_the_rate_per_second": {"r²SCAN": 1.5, "HSE06": 2.1, "DD-PBE0": 2.0, "HISS": 3.1, "HSE06, relaxed": 1.9}, "range_in_decades": 1.6}, "250 °C": {"prefactor_THz": 0.41, "log10_of_the_rate_per_second": {"r²SCAN": 4.5, "HSE06": 4.9, "DD-PBE0": 4.8, "HISS": 5.6, "HSE06, relaxed": 4.7}, "range_in_decades": 1.1}, "400 °C": {"prefactor_THz": 0.44, "log10_of_the_rate_per_second": {"r²SCAN": 6.1, "HSE06": 6.4, "DD-PBE0": 6.4, "HISS": 7.0, "HSE06, relaxed": 6.3}, "range_in_decades": 0.9}}}, {"hop": "the vacancy moves", "saddles_on_the_way": 2, "film's_change": {"furthest_move": "O by 2.58 Å", "move_over_0.5_Å": "3 O and 2 Zn", "bonds_broken": "1 In–O and 3 Zn–O", "bonds_made": "3 In–O, 1 Sn–O and 2 Zn–O"}, "saddle": {"its_unstable_mode_moves_most": "O", "moving_O's_metals": "In at 2.09 Å (5 O), In at 2.13 Å (5 O)", "atoms_within_3.5_Å_of_the_moving_O_xyz": "O 0.00 0.00 0.00; In 0.45 -2.01 -0.38; In -1.15 0.25 1.78; Sn -2.46 -0.46 -1.13; O 0.65 1.33 2.32; O -0.86 -2.35 1.22; O -1.19 -1.90 -1.71; Zn 2.27 0.46 1.86; Zn -0.56 2.49 -1.78; O -2.27 1.49 -1.60; O -3.04 -0.15 0.79; O 1.08 2.83 -0.85; Zn 2.78 1.69 -0.92", "imaginary_wavenumber_cm⁻¹": 156}, "end": {"metals_about_the_emptied_site": "In2Zn2"}, "end_over_the_start_eV": {"r²SCAN": 1.59, "HSE06": 1.65, "DD-PBE0": 1.66, "HISS": 1.75, "HSE06, relaxed": 1.62}, "barrier_eV": {"r²SCAN": 1.91, "HSE06": 2.0, "DD-PBE0": 2.01, "HISS": 2.14, "HSE06, relaxed": 1.99}, "barrier's_range_across_methods": {"eV": 0.23, "percent_of_their_mean": 11}, "zero-point_change_eV": 0.01, "rates": {"100 °C": {"prefactor_THz": 2.0, "log10_of_the_rate_per_second": {"r²SCAN": -13.5, "HSE06": -14.7, "DD-PBE0": -14.8, "HISS": -16.6, "HSE06, relaxed": -14.6}, "range_in_decades": 3.1}, "250 °C": {"prefactor_THz": 2.1, "log10_of_the_rate_per_second": {"r²SCAN": -6.1, "HSE06": -6.9, "DD-PBE0": -7.0, "HISS": -8.3, "HSE06, relaxed": -6.9}, "range_in_decades": 2.2}, "400 °C": {"prefactor_THz": 2.1, "log10_of_the_rate_per_second": {"r²SCAN": -2.0, "HSE06": -2.6, "DD-PBE0": -2.7, "HISS": -3.7, "HSE06, relaxed": -2.6}, "range_in_decades": 1.7}}}]}], "note_on_the_runs": "A run of rough relaxations has up to four, with the time of all and the steps of the longest.", "run_times": ["rough r²SCAN relaxations of a search, in our DFT code, 6 runs (144 atoms): 229 to 1,457 s each on 4 vCPUs (AMD EPYC, Intel Xeon).", "rough r²SCAN bands, with their saddles and descents, in our DFT code, 47 runs (144 atoms): 172 to 9,137 s each on 4 vCPUs (AMD EPYC, Intel Xeon).", "r²SCAN saddle search and single point, in our DFT code, 3 runs (144 atoms): 197 to 480 s each on 8 vCPUs (AMD EPYC, Intel Xeon).", "single points in HSE06, DD-PBE0, HISS, with the search for lower states, in our DFT code, 6 runs (144 atoms): 35 to 70 s each on one H100.", "HSE06 saddle search and single point, in our DFT code, 3 runs (144 atoms): 28 to 31 s each on one H100.", "r²SCAN relaxation and single point, in our DFT code, 3 runs (144 atoms): 407 to 504 s each on 8 vCPUs (Intel Xeon).", "HSE06 relaxation and single point, in our DFT code, 3 runs (144 atoms): 22 to 40 s each on one H100.", "the whole cell's rough r²SCAN force constants, by finite differences, in our DFT code, 4 runs (144 atoms): 129 to 168 s each on one H100."]}